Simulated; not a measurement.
{"formula": "Gd6SeO12", "space_group": "R-3", "property": "altermagnetism and spin splitting", "method": {"name": "r²SCAN", "program": "dft", "known_error": "Its classing of a given order agreed with a second analysis for all 137 antiferromagnets in our tests, so it is as sure as the calculated order and structure."}, "notes": ["In the calculated order, spins are opposed in all of the Gd–Gd pairs at 3.60 Å and in none at 3.64 Å. The real crystal's pattern can be another.", "The remaining notes are on the crystal's structure and ground state.", "The gap in r²SCAN is typically 20 to 30% too narrow, by our tests.", "r²SCAN can choose the wrong magnetic order, or give one to a crystal that really has none."], "structure": {"cell": {"a": 9.813, "c": 9.425}, "sites": [["Gd", "18f", 0.0467, 0.2562, 0.6465], ["Se", "3a", 0, 0, 0], ["O", "18f", 0.0356, 0.2272, 0.4042], ["O", "18f", 0.0429, 0.1747, 0.8934]], "relaxed_in": "r²SCAN", "starting_structure": "a guess, made by putting other elements into another crystal's structure, and relaxing or resizing it with learned potentials"}, "values": {"is_altermagnet": false, "largest_spin_moment_within_a_sphere_μB": 6.82}, "ground_state": {"method": "r²SCAN", "program": "dft", "energy_above_hull_meV_per_atom": 21, "magnetic_order": "antiferromagnetic"}, "notes_on_the_results": {"notes": ["It isn't an altermagnet, since an inversion takes one spin's atoms to the other's, which makes the two spins' bands the same at every k-point. None of the orders that were searched is one."]}}